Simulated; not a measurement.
{"series": "Single impacts of Xe at 25 eV on Mo(110), along the normal, aimed at a point 0.1 Å from the highest atom of the first element in the host's formula", "what_changes": "the surface's ending or coverage, and with it the atoms at the aim", "about": "These values are gathered from the members' own records, and the series may have further members that aren't given here. A pair of members is compared in the methods that have both. The methods disagree on it if two put it in opposite orders, each by more than any stated margin, and it's otherwise too close to tell if one is within that margin. Signs are counted likewise. A percentage is null where the mean size is within the margin. Agreement between methods doesn't show that they're right.", "quantities": [{"quantity": "the share of its energy that the projectile takes away, in %", "methods_and_checks": [{"for": ["Mo(110), with half a layer of O in threefold hollows (2×1)"], "about": "Each value is from one trajectory of a neutral atom into a slab at rest, by Born–Oppenheimer dynamics in VASP in the functional that is named. It hasn't been checked against measurements. The periodic cells are small, which can change what leaves and the damage. Such cells were tested against much larger ones with Ar, on a learned potential. Where either cell lost an atom off its top, both lost as many in about 70%. The counts of broken bonds differed by 28% of their mean. Bonds are judged by distance."}, {"for": ["bare Mo(110)"], "about": "Each value is from one trajectory of a neutral atom into a slab at rest, by Born–Oppenheimer dynamics in VASP in the functional that is named. In r²SCAN this method passed our check against measured scattering and trapping of noble gases on Pt and W, which doesn't test damage or sputtering. The periodic cells are small, which can change what leaves and the damage. Such cells were tested against much larger ones with Ar, on a learned potential. Where either cell lost an atom off its top, both lost as many in about 70%. The counts of broken bonds differed by 28% of their mean. Bonds are judged by distance."}], "members": [{"member": "Mo(110), with half a layer of O in threefold hollows (2×1)", "note": "In r²SCAN: The Xe is reflected, and keeps 1.41 eV (5.6% of its energy). Nothing else leaves within 678 fs. Once relaxed, atoms of the slab that have moved by over 1 Å: 1 O (it began 1.1 Å above the host's top). The furthest move is 2.53 Å. Bonds between its remaining atoms that are broken: 2 Mo–O. New ones: 2 Mo–O (2.05 to 2.06 Å).", "r²SCAN": 5.6}, {"member": "bare Mo(110)", "note": "In r²SCAN: The Xe is reflected, and keeps 4.71 eV (18.8% of its energy). Nothing else leaves within 565 fs. No bond is left broken or new. Its own record lists a doubt.", "r²SCAN": 18.8}]}, {"quantity": "the projectile's greatest depth beneath the top layer of Mo atoms, in Å", "methods_and_checks": [{"for": ["Mo(110), with half a layer of O in threefold hollows (2×1)"], "about": "Each value is from one trajectory of a neutral atom into a slab at rest, by Born–Oppenheimer dynamics in VASP in the functional that is named. It hasn't been checked against measurements. That layer's height is the one above which the slab at rest has about one such atom per 30 Å²."}, {"for": ["bare Mo(110)"], "about": "Each value is from one trajectory of a neutral atom into a slab at rest, by Born–Oppenheimer dynamics in VASP in the functional that is named. In r²SCAN this method passed our check against measured scattering and trapping of noble gases on Pt and W, which doesn't test damage or sputtering. That layer's height is the one above which the slab at rest has about one such atom per 30 Å²."}], "members": [{"member": "Mo(110), with half a layer of O in threefold hollows (2×1)", "note": "Its highest Mo, which is bonded to 10 Mo and 2 O, lies 0.0 Å above that layer, and its highest atom of any kind 1.1 Å.", "r²SCAN": -1.49}, {"member": "bare Mo(110)", "note": "Its highest Mo, which is bonded to 10 Mo, lies 0.0 Å above that layer, and its highest atom of any kind 0.0 Å. Its own record lists a doubt.", "r²SCAN": -1.34}]}, {"quantity": "the greatest kinetic energy of any of the slab's atoms, in eV", "methods_and_checks": [{"for": ["Mo(110), with half a layer of O in threefold hollows (2×1)"], "about": "Each value is from one trajectory of a neutral atom into a slab at rest, by Born–Oppenheimer dynamics in VASP in the functional that is named. It hasn't been checked against measurements."}, {"for": ["bare Mo(110)"], "about": "Each value is from one trajectory of a neutral atom into a slab at rest, by Born–Oppenheimer dynamics in VASP in the functional that is named. In r²SCAN this method passed our check against measured scattering and trapping of noble gases on Pt and W, which doesn't test damage or sputtering."}], "members": [{"member": "Mo(110), with half a layer of O in threefold hollows (2×1)", "r²SCAN": 12.78}, {"member": "bare Mo(110)", "note": "Its own record lists a doubt.", "r²SCAN": 16.54}]}, {"quantity": "the potential energy at the step with the greatest force on the projectile, in eV", "methods_and_checks": ["Single points in VASP on structures from one r²SCAN trajectory for each member, counted from the slab at rest and the projectile far away. All the methods share those structures, and what an impact leaves is partly chance, so their agreement doesn't make a jump between members a trend. No such energy has been checked against a measurement."], "members": [{"member": "Mo(110), with half a layer of O in threefold hollows (2×1)", "r²SCAN": 13.0, "r²SCAN+rVV10": 12.65, "PBEsol": 11.88, "RPBE": 13.66}, {"member": "bare Mo(110)", "note": "Its own record lists a doubt.", "r²SCAN": 12.04, "r²SCAN+rVV10": 11.71, "PBEsol": 11.03, "RPBE": 12.59}], "agreement": {"margin": 0.2, "all methods": {"on_each_member's_sign": {"agree": 2, "disagree": 0}, "on_each_pair's_order": {"agree": 1, "disagree": 0}}, "r²SCAN+rVV10 against r²SCAN": {"on_each_member's_sign": {"agree": 2, "disagree": 0}, "on_each_pair's_order": {"agree": 1, "disagree": 0}, "mean_difference": -0.34, "mean_absolute_difference_as_percent_of_the_mean_size": 2.7, "mean_absolute_difference_in_changes_between_members_as_percent_of_their_mean_size": 2.1}, "PBEsol against r²SCAN": {"on_each_member's_sign": {"agree": 2, "disagree": 0}, "on_each_pair's_order": {"agree": 1, "disagree": 0}, "mean_difference": -1.06, "mean_absolute_difference_as_percent_of_the_mean_size": 8.5, "mean_absolute_difference_in_changes_between_members_as_percent_of_their_mean_size": 11.5}, "RPBE against r²SCAN": {"on_each_member's_sign": {"agree": 2, "disagree": 0}, "on_each_pair's_order": {"agree": 1, "disagree": 0}, "mean_difference": 0.605, "mean_absolute_difference_as_percent_of_the_mean_size": 4.8, "mean_absolute_difference_in_changes_between_members_as_percent_of_their_mean_size": 11.5}}}]}